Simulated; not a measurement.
{"series": "Adsorption of single atoms on AlN(10-10), with one F on each top Al and one H on each top N", "what_changes": "the element", "about": "These values are gathered from the members' own records, and the series may have further members that aren't given here. A pair of members is compared in the methods that have both. The methods disagree on it if two put it in opposite orders, each by more than any stated margin, and it's otherwise too close to tell if one is within that margin. Signs are counted likewise. A percentage is null where the mean size is within the margin. Agreement between methods doesn't show that they're right.", "quantities": [{"quantity": "adsorption energy, in eV", "methods_and_checks": ["Plane-wave PAW DFT, with one adsorbate in a periodic slab's cell. A learned potential proposed the poses, r²SCAN+rVV10 relaxed the best, and the other functionals took its lowest structure, which they relaxed again on metals and left as it was elsewhere, so another form may be lower in them. Each value is for the lowest structure found in which the adsorbate stays whole, counted from the clean slab and the free adsorbate, and is negative for binding. A member that reacted in every start, or in effect in its lowest structure, is missing. Reactions weren't searched for and no barrier was calculated, so a member with no remark on a lower product may be only metastable too. Members can also differ in their cell, as each one's coverage shows, and unlike surfaces in their slab's thickness and in how fully they're ended."], "members": [{"member": "H", "note": "1.1 per nm²; no bond to the surface; its class is unchecked against measurements", "r²SCAN+rVV10": -0.11, "rev-vdW-DF2": -0.1, "RPBE-D3": -0.08, "HSE06-D3": -0.06, "ωB97M-V": 0.01}, {"member": "N", "note": "1.1 per nm²; N bonded to the surface's N at 1.39 Å, with 3 Al–N bonds of the slab opened, reaching below the outermost atoms; its class is unchecked against measurements", "r²SCAN+rVV10": -1.86, "rev-vdW-DF2": -2.22, "RPBE-D3": -2.02, "HSE06-D3": -1.91, "ωB97M-V": -1.78}, {"member": "F", "note": "1.1 per nm²; F bonded to the surface's Al at 1.71 Å, with 1 Al–N bond of the slab opened; its class is unchecked against measurements", "r²SCAN+rVV10": -1.9, "rev-vdW-DF2": -1.95, "RPBE-D3": -1.52, "HSE06-D3": -1.43, "ωB97M-V": -1.59}, {"member": "Cl", "note": "1.1 per nm²; hydrogen-bonded; its class is unchecked against measurements", "r²SCAN+rVV10": -0.35, "rev-vdW-DF2": -0.32, "RPBE-D3": -0.31, "HSE06-D3": -0.32, "ωB97M-V": -0.26}], "agreement": {"margin": 0.05, "all methods": {"on_each_member's_sign": {"agree": 3, "disagree": 0, "too_close_to_tell": 1}, "on_each_pair's_order": {"agree": 5, "disagree": 0, "too_close_to_tell": 1}}, "rev-vdW-DF2 against r²SCAN+rVV10": {"on_each_member's_sign": {"agree": 4, "disagree": 0}, "on_each_pair's_order": {"agree": 5, "disagree": 0, "too_close_to_tell": 1}, "mean_difference": -0.0925, "mean_absolute_difference_as_percent_of_the_mean_size": 10.7, "mean_absolute_difference_in_changes_between_members_as_percent_of_their_mean_size": 17.9}, "RPBE-D3 against r²SCAN+rVV10": {"on_each_member's_sign": {"agree": 4, "disagree": 0}, "on_each_pair's_order": {"agree": 5, "disagree": 0, "too_close_to_tell": 1}, "mean_difference": 0.0725, "mean_absolute_difference_as_percent_of_the_mean_size": 14.5, "mean_absolute_difference_in_changes_between_members_as_percent_of_their_mean_size": 23.7}, "HSE06-D3 against r²SCAN+rVV10": {"on_each_member's_sign": {"agree": 4, "disagree": 0}, "on_each_pair's_order": {"agree": 5, "disagree": 0, "too_close_to_tell": 1}, "mean_difference": 0.125, "mean_absolute_difference_as_percent_of_the_mean_size": 14.2, "mean_absolute_difference_in_changes_between_members_as_percent_of_their_mean_size": 23.0}, "ωB97M-V against r²SCAN+rVV10": {"on_each_member's_sign": {"agree": 3, "disagree": 0, "too_close_to_tell": 1}, "on_each_pair's_order": {"agree": 5, "disagree": 0, "too_close_to_tell": 1}, "mean_difference": 0.15, "mean_absolute_difference_as_percent_of_the_mean_size": 14.2, "mean_absolute_difference_in_changes_between_members_as_percent_of_their_mean_size": 10.5}}}]}